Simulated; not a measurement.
{"material": "P6₃mc AlN(10-10) on P2₁/c Ba₂TiO₄(010)", "family": "junctions of semiconductors and insulators", "design": {"substrate": "Ba2TiO4", "film": "AlN", "fit": 1}, "method": "One abrupt interface between two stoichiometric slabs in vacuum, at 0 K, with the film strained to the substrate. Indices are on the axes of each space group's standard setting. Each crystal was relaxed beforehand in r²SCAN+rVV10 in VASP. The learned potential PET-MAD ranked its faces and endings, and with D3 chose the arrangement, and but for magnetic metals and some other magnets set the film's thinning and inner displacements and each slab's far face, which DFT holds as they are. r²SCAN+rVV10 in our DFT code (PAW, 480 eV, dipole correction) relaxed up to 6 Å on each side of the interface, and the same atoms of each slab alone, for up to three pairs of endings. The values are those of the pair with the highest work of separation less the cost of its two cuts, which is the potential's less what the bare slabs gain in DFT. Band edges are those of the unstrained bulk crystals in HSE06, plus any spin–orbit shift from r²SCAN in VASP, lined up by the atoms' potentials in each slab's middle, and followed to the interface along any field there.", "check_against_measurements": {"summary": "The valence offsets were compared with published measurements on 103 pairs, whatever face was measured, and the conduction offsets on 40, many of them derived from measured gaps. They were 0.91 and 0.93 eV off (root mean square). Half of the valence offsets were within 0.38 eV, but 19 missed by over 1 eV, and the worst by 3.9 eV. Sorted afterwards, those with a face that is said to be made neutral by a partly filled plane, or with a warning of a field, did no better than predicting no change, and those with a gap of over 6 eV were about 1.2 eV off. The work and the dipole are unchecked. About a fifth of the library was added after this comparison: most of its magnets, ordered alloys and semimetals, every crystal of over 24 atoms, and those with Pr, Nd or a noble gas.", "properties": {"valence offset": {"bar": "missed, with a mean error in a change of 0.92 eV, against a bar of 0.35 and 1.76 for predicting no change", "least_change_taken_as_resolved": "0.95 eV"}, "conduction offset": {"bar": "missed, with a mean error in a change of 0.70 eV, against a bar of 0.35 and 1.42 for predicting no change", "least_change_taken_as_resolved": "0.95 eV"}}}, "warnings": ["Only those faces of Ba₂TiO₄ that have small cells were tried, so it may have one of lower energy.", "Nothing tests how far the two crystals would react in time, or whether this interface could be grown. Other faces, endings or oxygen contents can give very different values."], "caution": "Some of these results are doubtful; see the notes after them.", "substrate": {"formula": "Ba2TiO4", "space_group": "P2_1/c", "lattice_lengths_A": [6.095, 7.654, 11.82], "face": "(010)", "cells_in_the_ending": 1, "outer_planes_before_relaxing": "BaO, BaO₂ at 1.4 Å, TiO at 1.8 Å, TiO at 2.2 Å (the cut goes through a plane of Ba₂O₂, and leaves it partly filled, with BaO)", "on_the_relaxed_bare_face": "each element's outermost atom lies at a depth of 0.0 Å for O, 0.1 Å for Ba and 1.6 Å for Ti", "hse06_gap_eV": 5.76, "r2scan_rvv10_gap_without_spin_orbit_coupling_eV": 4.77, "spin_orbit_coupling_included": true, "bare_ionisation_energy_eV": 5.32, "bare_electron_affinity_eV": -0.45}, "film": {"formula": "AlN", "space_group": "P6_3mc", "lattice_lengths_A": [3.102, 3.102, 4.972], "face": "(10-10)", "cells_in_the_ending": 1, "outer_planes_before_relaxing": "AlN, AlN at 0.9 Å, AlN at 2.7 Å", "on_the_relaxed_bare_face": "each element's outermost atom lies at a depth of 0.0 Å for N and 0.2 Å for Al", "note": "The lattice lengths are the unstrained crystal's, and the bare levels the strained film's.", "hse06_gap_eV": 5.64, "r2scan_rvv10_gap_without_spin_orbit_coupling_eV": 4.88, "spin_orbit_coupling_included": false, "bare_ionisation_energy_eV": 6.92, "bare_electron_affinity_eV": 1.28}, "fit": "4 cells of AlN(10-10) on 1 of Ba₂TiO₄(010), with [1-213] along [100], in 63.9 Å² and 182 atoms; the film is strained by +4.1% and −0.5% in the plane and −0.7% along its normal", "values": {"valence_offset_eV": -0.24, "conduction_offset_eV": -0.36, "work_of_separation_J_per_m2": 1.1, "shortest_distance_across_A": 1.77, "interface_dipole_eV": 1.37, "alignment": "staggered (type II), with the lower conduction edge in AlN and the higher valence edge in Ba₂TiO₄"}, "standard_errors": {}, "definitions": {"valence_offset_eV": "The film's valence edge less the substrate's.", "conduction_offset_eV": "The film's conduction edge less the substrate's.", "work_of_separation_J_per_m2": "The energy to part the interface into two relaxed slabs, with the film still strained.", "shortest_distance_across_A": "The shortest distance between an atom of the substrate and one of the film.", "interface_dipole_eV": "How far joining raises the film's levels against the substrate's, from where a common vacuum level puts them."}, "search": ["the learned potential PET-MAD, with D3's dispersion, relaxed 32 placings, and has a work of separation of 1.16 J/m² for this one", "Ba₂TiO₄ ends, before relaxing and in one cell of its face, in BaO, BaO₂ at 1.4 Å, TiO at 1.8 Å, TiO at 2.2 Å (the cut goes through a plane of Ba₂O₂, and leaves it partly filled, with BaO)", "AlN ends, before relaxing and in one cell of its face, in AlN, AlN at 0.9 Å, AlN at 2.7 Å"], "other_endings": [], "bonding": "shortest distance across 1.77 Å (Al–O, the film's atom first); contacts within 1.17 times their covalent radii and 0.7 Å of both atoms' shortest: Al–O 1.6 per nm² at 1.77 Å, N–Ba 6.3 per nm² at 2.82–3.26 Å, Al–Ba 3.1 per nm² at 3.11–3.65 Å", "structure": {"cell_A": [[6.096, 0.0, 0.0], [-0.626, 10.478, 0.0], [0.0, 0.0, 51.2]], "symbols": "O Ba Ba O O Ti O O Ti O O Ba O Ba Ba O Ba O O Ti O O Ti O O Ba O Ba Ba O Ba O O Ti O O Ti O O Ba O Ba Ba O Ba O O Ti O O Ti O O Ba O Ba Ba O Ba O O Ti O O Ti O O Ba Ba O Al N Al N Al N Al N Al N Al N Al N Al N Al N Al N Al N Al N Al N Al N Al N Al N Al N Al N Al N Al N Al N Al N Al N Al N Al N Al N Al N Al N Al N Al N Al N Al N Al N Al N Al N Al N Al N Al N Al N Al N Al N Al N Al N Al N Al N Al N Al N Al N Al N Al N Al N Al N Al N Al N Al N Al N", "substrate_atoms": 70, "positions_from_the_learned_potential_A": [[0.39, 10.22, 6.79], [1.24, 2.2, 6.86], [1.26, 6.39, 7.98], [2.53, 4.06, 8.04], [4.89, 5.83, 8.19], [0.96, 9.76, 8.4], [5.38, 2.82, 8.28], [2.45, 8.73, 8.63], [4.25, 4.24, 8.7], [2.01, 0.94, 9.1], [-0.35, 9.04, 9.44], [4.63, 0.5, 9.33], [1.39, 5.98, 10.43], [1.42, 3.17, 10.52], [4.06, 7.26, 10.39], [4.08, 4.38, 10.5], [0.89, 9.66, 11.75], [5.98, 1.44, 11.84], [3.54, 9.71, 11.88], [1.1, 6.11, 12.19], [3.05, 1.96, 12.3], [-0.31, 7.2, 12.54], [4.46, 0.87, 12.65], [0.79, 4.47, 12.95], [2.63, 6.69, 12.99], [4.2, 4.45, 13.13], [0.73, 9.77, 14.25], [1.25, 2.08, 14.33], [4.22, 8.4, 14.34], [4.74, 0.71, 14.42], [1.27, 6.03, 15.54], [2.84, 3.79, 15.67], [4.68, 6.01, 15.72], [1.01, 9.61, 16.02], [5.78, 3.28, 16.13], [2.42, 8.52, 16.37], [4.37, 4.37, 16.47], [1.94, 0.77, 16.78], [-0.52, 9.03, 16.82], [4.63, 0.79, 16.95], [1.38, 5.95, 18.08], [1.48, 3.16, 18.16], [3.99, 7.32, 18.16], [4.09, 4.53, 18.24], [0.84, 9.69, 19.37], [5.99, 1.45, 19.5], [3.53, 9.71, 19.54], [1.1, 6.11, 19.85], [3.05, 1.96, 19.95], [-0.3, 7.23, 20.15], [4.46, 0.88, 20.3], [0.78, 4.49, 20.64], [2.63, 6.63, 20.66], [4.24, 4.39, 20.78], [1.04, 9.7, 21.88], [1.32, 1.97, 22.15], [4.08, 8.41, 21.91], [4.8, 0.76, 22.05], [1.33, 5.68, 23.22], [3.06, 3.7, 23.19], [4.8, 5.97, 23.32], [1.0, 9.45, 23.67], [5.83, 3.38, 24.0], [2.12, 8.03, 24.11], [4.4, 4.42, 24.17], [2.12, 0.55, 24.34], [5.35, 9.25, 24.11], [4.56, 0.99, 24.65], [4.31, 7.54, 25.51], [3.9, 4.99, 25.86], [0.39, 4.95, 44.24], [4.96, 4.06, 44.41], [5.26, 2.41, 43.69], [3.58, 1.44, 43.64], [1.32, 3.7, 41.79], [5.77, 2.73, 41.82], [-0.02, 1.09, 40.95], [4.4, 0.11, 40.96], [0.5, 5.01, 39.17], [4.92, 4.04, 39.16], [5.22, 2.4, 38.28], [3.56, 1.42, 38.28], [1.34, 3.71, 36.5], [5.76, 2.73, 36.5], [-0.03, 1.09, 35.61], [4.4, 0.11, 35.61], [0.5, 5.01, 33.83], [4.92, 4.04, 33.83], [5.22, 2.4, 32.95], [3.56, 1.42, 32.95], [1.34, 3.71, 31.15], [5.76, 2.73, 31.15], [-0.03, 1.08, 30.34], [4.4, 0.11, 30.28], [0.48, 5.01, 28.42], [4.9, 4.07, 28.5], [5.16, 2.37, 27.95], [3.65, 1.44, 27.62], [4.8, 7.57, 44.24], [3.28, 6.68, 44.41], [3.58, 5.03, 43.69], [1.9, 4.06, 43.64], [-0.36, 6.32, 41.79], [4.09, 5.35, 41.82], [4.4, 3.71, 40.95], [2.72, 2.73, 40.96], [4.91, 7.63, 39.17], [3.24, 6.66, 39.16], [3.54, 5.01, 38.28], [1.88, 4.04, 38.28], [-0.34, 6.32, 36.5], [4.08, 5.35, 36.5], [4.38, 3.71, 35.61], [2.72, 2.73, 35.61], [4.91, 7.63, 33.83], [3.24, 6.66, 33.83], [3.54, 5.01, 32.95], [1.88, 4.04, 32.95], [-0.34, 6.32, 31.18], [4.08, 5.36, 31.16], [4.35, 3.72, 30.3], [2.72, 2.71, 30.29], [4.91, 7.63, 28.54], [3.24, 6.65, 28.41], [3.42, 4.88, 27.56], [1.84, 4.03, 27.72], [3.12, 10.19, 44.24], [1.6, 9.3, 44.41], [1.9, 7.65, 43.69], [0.22, 6.68, 43.64], [4.06, 8.94, 41.79], [2.41, 7.97, 41.82], [2.72, 6.33, 40.95], [1.04, 5.35, 40.96], [3.23, 10.25, 39.17], [1.56, 9.28, 39.16], [1.86, 7.63, 38.28], [0.2, 6.66, 38.28], [4.07, 8.94, 36.5], [2.4, 7.97, 36.5], [2.7, 6.32, 35.61], [1.04, 5.35, 35.61], [3.23, 10.25, 33.83], [1.56, 9.28, 33.83], [1.86, 7.63, 32.95], [0.2, 6.66, 32.95], [4.07, 8.95, 31.17], [2.42, 7.96, 31.14], [2.69, 6.28, 30.28], [1.02, 5.36, 30.28], [3.27, 10.28, 28.44], [1.59, 9.29, 28.47], [1.69, 7.53, 27.94], [0.15, 6.69, 27.67], [2.07, 2.33, 44.24], [0.55, 1.44, 44.41], [0.22, 10.27, 43.69], [4.64, 9.3, 43.64], [3.01, 1.08, 41.79], [1.35, 0.11, 41.82], [1.04, 8.95, 40.95], [5.46, 7.97, 40.96], [2.18, 2.4, 39.17], [0.51, 1.42, 39.16], [0.18, 10.25, 38.28], [4.61, 9.28, 38.28], [3.02, 1.09, 36.5], [1.35, 0.11, 36.5], [1.02, 8.94, 35.61], [5.45, 7.97, 35.61], [2.18, 2.4, 33.83], [0.51, 1.42, 33.83], [0.18, 10.25, 32.95], [4.61, 9.28, 32.95], [3.03, 1.1, 31.16], [1.36, 0.11, 31.16], [1.03, 8.94, 30.35], [5.46, 7.98, 30.32], [2.23, 2.42, 28.42], [0.55, 1.41, 28.48], [0.08, 10.17, 27.9], [4.64, 9.27, 27.67]], "relaxed_positions_A": [[0.39, 10.22, 6.79], [1.24, 2.2, 6.86], [1.26, 6.39, 7.98], [2.53, 4.06, 8.04], [4.89, 5.83, 8.19], [0.96, 9.76, 8.4], [5.38, 2.82, 8.28], [2.45, 8.73, 8.63], [4.25, 4.24, 8.7], [2.01, 0.94, 9.1], [-0.35, 9.04, 9.44], [4.63, 0.5, 9.33], [1.39, 5.98, 10.43], [1.42, 3.17, 10.52], [4.06, 7.26, 10.39], [4.08, 4.38, 10.5], [0.89, 9.66, 11.75], [5.98, 1.44, 11.84], [3.54, 9.71, 11.88], [1.1, 6.11, 12.19], [3.05, 1.96, 12.3], [-0.31, 7.2, 12.54], [4.46, 0.87, 12.65], [0.79, 4.47, 12.95], [2.63, 6.69, 12.99], [4.2, 4.45, 13.13], [0.73, 9.77, 14.25], [1.25, 2.08, 14.33], [4.22, 8.4, 14.34], [4.74, 0.71, 14.42], [1.27, 6.03, 15.54], [2.84, 3.79, 15.67], [4.68, 6.01, 15.72], [1.01, 9.61, 16.02], [5.78, 3.28, 16.13], [2.42, 8.52, 16.37], [4.37, 4.37, 16.47], [1.94, 0.77, 16.78], [-0.52, 9.03, 16.82], [4.63, 0.79, 16.95], [1.38, 5.95, 18.08], [1.48, 3.16, 18.16], [3.99, 7.32, 18.16], [4.09, 4.53, 18.24], [0.84, 9.69, 19.37], [5.99, 1.45, 19.5], [3.53, 9.71, 19.54], [1.1, 6.11, 19.85], [3.05, 1.96, 19.95], [-0.3, 7.23, 20.17], [4.47, 0.88, 20.29], [0.8, 4.48, 20.65], [2.64, 6.64, 20.65], [4.24, 4.4, 20.76], [1.09, 9.69, 21.89], [1.32, 1.97, 22.11], [4.08, 8.41, 21.9], [4.81, 0.76, 22.05], [1.33, 5.68, 23.21], [3.06, 3.71, 23.17], [4.8, 5.97, 23.31], [1.02, 9.46, 23.67], [5.83, 3.37, 23.98], [2.12, 8.05, 24.18], [4.39, 4.41, 24.15], [2.12, 0.57, 24.34], [5.35, 9.27, 24.1], [4.58, 1.0, 24.61], [4.35, 7.54, 25.49], [3.91, 4.99, 25.86], [0.38, 4.95, 44.25], [4.96, 4.06, 44.42], [5.25, 2.41, 43.7], [3.57, 1.44, 43.65], [1.32, 3.7, 41.8], [5.76, 2.73, 41.83], [-0.02, 1.09, 40.96], [4.4, 0.11, 40.97], [0.49, 5.02, 39.18], [4.92, 4.04, 39.17], [5.22, 2.4, 38.29], [3.55, 1.42, 38.29], [1.33, 3.71, 36.51], [5.76, 2.73, 36.51], [-0.04, 1.09, 35.62], [4.39, 0.11, 35.63], [0.49, 5.02, 33.84], [4.92, 4.04, 33.84], [5.22, 2.4, 32.96], [3.55, 1.42, 32.96], [1.34, 3.71, 31.15], [5.75, 2.74, 31.16], [-0.04, 1.08, 30.33], [4.4, 0.11, 30.29], [0.48, 5.01, 28.43], [4.9, 4.08, 28.52], [5.15, 2.38, 27.93], [3.65, 1.46, 27.65], [4.79, 7.57, 44.25], [3.28, 6.68, 44.42], [3.57, 5.03, 43.7], [1.89, 4.06, 43.65], [-0.36, 6.32, 41.8], [4.08, 5.35, 41.83], [4.39, 3.71, 40.96], [2.72, 2.73, 40.97], [4.9, 7.64, 39.18], [3.24, 6.66, 39.17], [3.54, 5.02, 38.29], [1.87, 4.04, 38.29], [-0.35, 6.33, 36.51], [4.08, 5.35, 36.51], [4.38, 3.71, 35.62], [2.71, 2.73, 35.63], [4.9, 7.64, 33.84], [3.24, 6.66, 33.84], [3.54, 5.02, 32.96], [1.87, 4.04, 32.96], [-0.34, 6.32, 31.18], [4.07, 5.36, 31.17], [4.35, 3.72, 30.3], [2.71, 2.72, 30.3], [4.91, 7.64, 28.54], [3.24, 6.66, 28.42], [3.43, 4.9, 27.56], [1.84, 4.05, 27.73], [3.11, 10.19, 44.25], [1.6, 9.3, 44.42], [1.89, 7.65, 43.7], [0.21, 6.68, 43.65], [4.05, 8.94, 41.8], [2.4, 7.97, 41.83], [2.71, 6.33, 40.96], [1.04, 5.35, 40.97], [3.22, 10.26, 39.18], [1.56, 9.28, 39.17], [1.85, 7.64, 38.29], [0.19, 6.66, 38.29], [4.06, 8.95, 36.51], [2.4, 7.97, 36.51], [2.69, 6.33, 35.62], [1.03, 5.35, 35.63], [3.22, 10.26, 33.84], [1.56, 9.28, 33.84], [1.85, 7.64, 32.96], [0.19, 6.66, 32.96], [4.06, 8.95, 31.18], [2.41, 7.96, 31.15], [2.69, 6.29, 30.28], [1.02, 5.36, 30.3], [3.27, 10.29, 28.44], [1.59, 9.3, 28.48], [1.7, 7.55, 27.92], [0.16, 6.7, 27.68], [2.06, 2.33, 44.25], [0.54, 1.44, 44.42], [0.21, 10.27, 43.7], [4.63, 9.3, 43.65], [3.0, 1.08, 41.8], [1.35, 0.11, 41.83], [1.03, 8.95, 40.96], [5.45, 7.97, 40.97], [2.17, 2.4, 39.18], [0.5, 1.42, 39.17], [0.17, 10.26, 38.29], [4.6, 9.28, 38.29], [3.01, 1.09, 36.51], [1.34, 0.11, 36.51], [1.01, 8.95, 35.62], [5.44, 7.97, 35.63], [2.17, 2.4, 33.84], [0.5, 1.42, 33.84], [0.17, 10.26, 32.96], [4.6, 9.28, 32.96], [3.03, 1.1, 31.16], [1.35, 0.11, 31.17], [1.02, 8.94, 30.34], [5.45, 7.98, 30.33], [2.22, 2.43, 28.41], [0.54, 1.42, 28.49], [0.08, 10.19, 27.87], [4.65, 9.28, 27.68]], "largest_force_eV_per_A": 0.048}, "notes_on_the_results": {"warnings": ["Ba₂TiO₄'s bare levels, and so the dipole, are those of its partly filled plane, and may be far from a real surface's. So may the line-up, where the crystals hardly bond."]}, "run_times": ["structure search with the learned potential PET-MAD and D3 (182 atoms): 382 s on 16 vCPUs (AMD EPYC).", "r²SCAN+rVV10 potentials and edges of a bulk crystal in our DFT code, 2 runs (4 to 28 atoms): 4 to 15 s each on 16 vCPUs (AMD EPYC).", "HSE06 band edges of a bulk crystal in our DFT code (28 atoms): 9 s on 60 vCPUs (AMD EPYC).", "HSE06 band edges of a bulk crystal in our DFT code (4 atoms): 8 s on 16 vCPUs (Intel Xeon).", "r²SCAN+rVV10 relaxation of a slab in our DFT code, 3 runs (70 to 182 atoms): 66 to 1,143 s each on 16 vCPUs (Intel Xeon).", "r²SCAN+rVV10 single point of a slab in our DFT code, 3 runs (70 to 182 atoms): 29 to 388 s each on 16 vCPUs (Intel Xeon)."]}